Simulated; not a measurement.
{"series": "Adsorption of AcOH on GaN(0001)", "what_changes": "how the surface is ended", "about": "These values are gathered from the members' own records, and the series may have further members that aren't given here. A pair of members is compared in the methods that have both. The methods disagree on it if two put it in opposite orders, each by more than any stated margin, and it's otherwise too close to tell if one is within that margin. Signs are counted likewise. A percentage is null where the mean size is within the margin. Agreement between methods doesn't show that they're right.", "quantities": [{"quantity": "adsorption energy, in eV", "methods_and_checks": ["Plane-wave PAW DFT, with one adsorbate in a periodic slab's cell. A learned potential proposed the poses, r²SCAN+rVV10 relaxed the best, and the other functionals took its lowest structure, which they relaxed again on metals and left as it was elsewhere, so another form may be lower in them. Each value is for the lowest structure found in which the adsorbate stays whole, counted from the clean slab and the free adsorbate, and is negative for binding. A member that reacted in every start, or in effect in its lowest structure, is missing. Reactions weren't searched for and no barrier was calculated, so a member with no remark on a lower product may be only metastable too. Members can also differ in their cell, as each one's coverage shows, and unlike surfaces in their slab's thickness and in how fully they're ended."], "members": [{"member": "GaN(0001), with three Cl for every four top Ga atoms", "note": "1.0 per nm²; O bonded to the surface's Ga at 1.88 Å, hydrogen-bonded, with 3 Ga–Cl bonds of the slab opened; its class is unchecked against measurements", "r²SCAN+rVV10": -0.83, "rev-vdW-DF2": -0.46, "RPBE-D3": -0.38, "HSE06-D3": -0.8, "ωB97M-V": -0.91}, {"member": "GaN(0001), with three F for every four top Ga atoms", "note": "1.0 per nm²; O bonded to the surface's Ga at 1.97 Å, hydrogen-bonded, with 6 Ga–F bonds of the slab opened; its class is unchecked against measurements", "r²SCAN+rVV10": -2.29, "rev-vdW-DF2": -1.89, "RPBE-D3": -1.76, "HSE06-D3": -2.27, "ωB97M-V": -2.19}, {"member": "GaN(0001), with H on three in four of the top Ga atoms", "note": "1.0 per nm²; O bonded to the surface's Ga at 1.95 Å; the search also met a lower product of a reaction, at -1.96 eV in r²SCAN+rVV10; its class is unchecked against measurements", "r²SCAN+rVV10": -1.67, "rev-vdW-DF2": -1.4, "RPBE-D3": -1.25, "HSE06-D3": -1.64, "ωB97M-V": -1.66}, {"member": "GaN(0001), with NH₂ on three in four of the top Ga atoms and NH₃ on the rest", "note": "1.0 per nm²; hydrogen-bonded; the search also met a lower product of a reaction, at -0.81 eV in r²SCAN+rVV10; its class is unchecked against measurements", "r²SCAN+rVV10": -0.65, "rev-vdW-DF2": -0.55, "RPBE-D3": -0.56, "HSE06-D3": -0.61, "ωB97M-V": -0.57}, {"member": "GaN(0001), with OH on three in four of the top Ga atoms and H₂O on the rest", "note": "1.0 per nm²; hydrogen-bonded; counted from a metastable form of the clean slab; its class is unchecked against measurements", "r²SCAN+rVV10": -0.86, "rev-vdW-DF2": -0.77, "RPBE-D3": -0.64, "HSE06-D3": -0.83, "ωB97M-V": -0.78}], "agreement": {"margin": 0.05, "all methods": {"on_each_member's_sign": {"agree": 5, "disagree": 0}, "on_each_pair's_order": {"agree": 8, "disagree": 2}}, "rev-vdW-DF2 against r²SCAN+rVV10": {"on_each_member's_sign": {"agree": 5, "disagree": 0}, "on_each_pair's_order": {"agree": 8, "disagree": 1, "too_close_to_tell": 1}, "mean_difference": 0.246, "mean_absolute_difference_as_percent_of_the_mean_size": 19.5, "mean_absolute_difference_in_changes_between_members_as_percent_of_their_mean_size": 21.6}, "RPBE-D3 against r²SCAN+rVV10": {"on_each_member's_sign": {"agree": 5, "disagree": 0}, "on_each_pair's_order": {"agree": 8, "disagree": 1, "too_close_to_tell": 1}, "mean_difference": 0.342, "mean_absolute_difference_as_percent_of_the_mean_size": 27.1, "mean_absolute_difference_in_changes_between_members_as_percent_of_their_mean_size": 26.9}, "HSE06-D3 against r²SCAN+rVV10": {"on_each_member's_sign": {"agree": 5, "disagree": 0}, "on_each_pair's_order": {"agree": 9, "disagree": 0, "too_close_to_tell": 1}, "mean_difference": 0.03, "mean_absolute_difference_as_percent_of_the_mean_size": 2.4, "mean_absolute_difference_in_changes_between_members_as_percent_of_their_mean_size": 1.0}, "ωB97M-V against r²SCAN+rVV10": {"on_each_member's_sign": {"agree": 5, "disagree": 0}, "on_each_pair's_order": {"agree": 9, "disagree": 0, "too_close_to_tell": 1}, "mean_difference": 0.038, "mean_absolute_difference_as_percent_of_the_mean_size": 5.6, "mean_absolute_difference_in_changes_between_members_as_percent_of_their_mean_size": 10.4}}}]}